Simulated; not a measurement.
{"material": "I4/mcm Ta₂Ni(110) on P-62m CaAgP(10-10)", "family": "metals on semiconductors and insulators", "design": {"substrate": "CaAgP", "film": "Ta2Ni", "fit": 1}, "method": "One abrupt interface between two stoichiometric slabs in vacuum, at 0 K, with the film strained to the substrate. Indices are on the axes of each space group's standard setting. Each crystal was relaxed beforehand in r²SCAN+rVV10 in VASP. The learned potential PET-MAD ranked its faces and endings, and with D3 chose the arrangement, and but for magnetic metals and some other magnets set the film's thinning and inner displacements and each slab's far face, which DFT holds as they are. r²SCAN+rVV10 in our DFT code (PAW, 480 eV, dipole correction) relaxed up to 6 Å on each side of the interface, and the same atoms of each slab alone, for up to three pairs of endings. The values are those of the pair with the highest work of separation less the cost of its two cuts, which is the potential's less what the bare slabs gain in DFT. Band edges are those of the unstrained bulk crystals in HSE06, plus any spin–orbit shift from r²SCAN in VASP, lined up by the atoms' potentials in each slab's middle, and followed to the interface along any field there.", "check_against_measurements": {"summary": "The barriers were compared with published measurements on 249 pairs, whatever face was measured and with a pair's two barriers related by its measured gap, and were 0.45 eV off for electrons and 0.53 for holes (root mean square), with the largest misses on wide gaps. Their differences between two substrates under one metal beat predicting none, though for electrons only narrowly without the gaps of over 5 eV, but those between two metals on one substrate didn't: they were 0.44 eV off against 0.38, though 70% of those measured at 0.2 eV or more had the right sign. The works were compared with those of 62 pairs, mostly from liquid drops on ceramics or glass and then raised by 28% (the median by which the solid metals' calculated surface energies exceed their liquids' measured surface tensions), and were 0.76 J/m² too high on average, most of all on nitrides, SiC and diamond, and their differences were worse than predicting none (1.04 against 0.54 J/m²). The dipole is unchecked. Where two metals' barriers were calculated to differ by 0.65 eV or more, the measured difference was typically a third of that, so a ranking of metals is the calculation's, and may not hold in real contacts. The 25 electron barriers that were calculated at 0.6 eV or less, with 1.5 eV or more for holes, were 0.5 eV too low on average. About a fifth of the library was added after this comparison: most of its magnets, ordered alloys and semimetals, every crystal of over 24 atoms, and those with Pr, Nd or a noble gas. Eleven electron barriers with those metals, seven of them Cr's, were then 0.77 eV off, or 0.43 without Cr on BN, which was 2.2 eV too low. Three more were stopped unfinished.", "properties": {"electron barrier": {"bar": "missed, with an error in a change of substrate of 0.63 eV, against a bar of 0.40 and 1.31 for predicting no change", "least_change_taken_as_resolved": "0.65 eV"}, "hole barrier": {"bar": "missed, with an error in a change of substrate of 0.80 eV, against a bar of 0.40 and 1.71 for predicting no change", "least_change_taken_as_resolved": "0.8 eV"}}, "failed": {"a barrier's change between two metals on one substrate": "an error of 0.44 eV, against a bar of 0.40 and 0.38 for predicting no change", "work of separation": "an error in a change of 1.04 J/m², against a bar of 0.45 and 0.54 for predicting no change"}}, "known_limit": "Against measurements of liquid metals on crystals with a gap, this method's works of separation did worse than predicting no change. They are those of ideal, clean faces, and can be many times the measured ones, above all on diamond, SiC and nitrides.", "warnings": ["Nothing tests how far the two crystals would react in time, or whether this interface could be grown. Other faces, endings or oxygen contents can give very different values."], "caution": "Some of these results are doubtful; see the notes after them.", "substrate": {"formula": "CaAgP", "space_group": "P-62m", "lattice_lengths_A": [7.004, 7.004, 4.173], "face": "(10-10)", "cells_in_the_ending": 1, "outer_planes_before_relaxing": "Ag, P at 0.5 Å, Ca at 1.0 Å, Ca at 2.0 Å", "on_the_relaxed_bare_face": "each element's outermost atom lies at a depth of 0.0 Å for Ag, 0.3 Å for P and 0.5 Å for Ca", "hse06_gap_eV": 0.14, "r2scan_rvv10_gap_without_spin_orbit_coupling_eV": 0.08, "spin_orbit_coupling_included": true, "bare_ionisation_energy_eV": 3.72, "bare_electron_affinity_eV": 3.58}, "film": {"formula": "Ta2Ni", "space_group": "I4/mcm", "lattice_lengths_A": [6.167, 6.167, 4.831], "face": "(110)", "cells_in_the_ending": 1, "outer_planes_before_relaxing": "Ta₂, Ta at 1.4 Å, Ni₂ at 2.2 Å, Ta at 3.0 Å", "on_the_relaxed_bare_face": "each element's outermost atom lies at a depth of 0.0 Å for Ta and 2.2 Å for Ni", "note": "The lattice lengths are the unstrained crystal's, and the bare levels the strained film's.", "bare_work_function_eV": 4.06}, "fit": "3 cells of Ta₂Ni(110) on 2 of CaAgP(10-10), with [1-1-3] along [1-213], in 58.5 Å² and 126 atoms; the film is strained by −3.4% and −4.3% in the plane and +4.5% along its normal", "values": {"electron_barrier_eV": -0.2, "hole_barrier_eV": 0.34, "work_of_separation_J_per_m2": 3.27, "shortest_distance_across_A": 2.58, "interface_dipole_eV": 0.67}, "standard_errors": {"electron_barrier_eV": 0.2, "hole_barrier_eV": 0.2, "interface_dipole_eV": 0.2}, "definitions": {"electron_barrier_eV": "The substrate's conduction edge less the Fermi level.", "hole_barrier_eV": "The Fermi level less the substrate's valence edge.", "work_of_separation_J_per_m2": "The energy to part the interface into two relaxed slabs, with the film still strained.", "shortest_distance_across_A": "The shortest distance between an atom of the substrate and one of the film.", "interface_dipole_eV": "How far joining raises the film's levels against the substrate's, from where a common vacuum level puts them.", "standard_errors": "Rough allowances for tied endings, a field in a slab, charge in r²SCAN's bands or a semimetal's gap on the k-mesh. They aren't statistical, and leave out the method's own error."}, "search": ["the learned potential PET-MAD, with D3's dispersion, relaxed 72 placings of 9 pairs of endings, and has a work of separation of 3.42 J/m² for this one", "CaAgP ends, before relaxing and in one cell of its face, in Ag, P at 0.5 Å, Ca at 1.0 Å, Ca at 2.0 Å", "Ta₂Ni ends, before relaxing and in one cell of its face, in Ta₂, Ta at 1.4 Å, Ni₂ at 2.2 Å, Ta at 3.0 Å"], "other_endings": ["in the same DFT with Ta₂Ni ending in Ni₂, Ta at 0.8 Å, Ta₂ at 2.2 Å, which ranks 0.33 J/m² behind: electron barrier −0.10 eV, hole barrier 0.24 eV, dipole +1.04 eV and work of separation 3.03 J/m², with a bare work function of 4.52 eV for Ta₂Ni and Ni–P nearest across (its joined cell's furthest atom, of Ag, moved 0.50 Å; less sure, for charge in r²SCAN's own bands and a negative barrier)", "in the same DFT with CaAgP ending in Ca, P at 0.5 Å, Ag at 1.0 Å, CaAgP at 2.5 Å, which ranks 0.46 J/m² behind: electron barrier 0.31 eV, hole barrier −0.17 eV, dipole +1.34 eV and work of separation 2.79 J/m², with a bare ionisation energy of 2.56 eV for CaAgP and Ta–P nearest across (its joined cell's furthest atom, of Ca, moved 1.02 Å; less sure, for charge in r²SCAN's own bands and a negative barrier)"], "bonding": "shortest distance across 2.58 Å (Ta–P, the film's atom first); contacts within 1.17 times their covalent radii and 0.7 Å of both atoms' shortest: Ta–P 15.4 per nm² at 2.58–3.03 Å, Ta–Ag 17.1 per nm² at 2.77–3.32 Å, Ta–Ca 3.4 per nm² at 3.16 Å", "structure": {"cell_A": [[4.173, 7.004, 0.0], [-4.173, 7.004, 0.0], [0.0, 0.0, 50.4]], "symbols": "Ca Ag P Ag P Ca Ca P Ag Ca Ag P Ag P Ca Ca P Ag Ca Ag P Ag P Ca Ca P Ag Ca Ag P Ag P Ca Ca P Ag Ca Ag P Ag P Ca Ca P Ag Ca Ag P Ag P Ca Ca P Ag Ca Ag P Ag P Ca Ca P Ag Ca Ag P Ag P Ca Ca P Ag Ta Ni Ni Ta Ta Ta Ta Ni Ni Ta Ta Ta Ta Ni Ni Ta Ta Ta Ta Ni Ni Ta Ta Ta Ta Ni Ni Ta Ta Ta Ta Ni Ni Ta Ta Ta Ta Ni Ni Ta Ta Ta Ta Ni Ni Ta Ta Ta Ta Ni Ni Ta Ta Ta", "substrate_atoms": 72, "positions_from_the_learned_potential_A": [[-0.0, 2.83, 7.13], [2.09, 5.46, 7.28], [0.0, 7.02, 7.13], [-2.09, 7.92, 8.6], [-2.09, 10.5, 9.01], [-0.0, 5.59, 9.61], [-0.0, 2.03, 10.64], [2.09, 7.0, 11.15], [2.09, 4.38, 11.62], [-0.0, 6.39, 13.14], [-2.09, 8.75, 13.14], [0.0, 3.5, 13.14], [2.09, 4.38, 14.66], [-2.09, 7.0, 15.16], [0.0, 2.06, 15.64], [-0.0, 5.56, 16.7], [-2.09, 10.51, 17.18], [-2.09, 7.88, 17.68], [-0.0, 2.89, 19.2], [2.09, 5.25, 19.2], [0.0, 7.0, 19.2], [-2.09, 7.88, 20.73], [2.09, 3.5, 21.23], [-0.0, 5.56, 21.71], [0.0, 2.06, 22.77], [2.09, 7.0, 23.25], [2.09, 4.38, 23.75], [-0.01, 6.42, 25.24], [-2.08, 8.7, 25.32], [0.01, 3.45, 25.35], [2.09, 4.35, 26.53], [-2.08, 6.87, 27.31], [0.14, 1.92, 28.02], [0.23, 5.38, 28.54], [2.09, 3.58, 30.32], [-2.09, 6.34, 29.99], [-0.0, 9.83, 7.13], [-2.08, 5.46, 7.28], [0.0, 0.02, 7.13], [2.08, 7.92, 8.6], [2.09, 10.5, 9.01], [-0.0, 12.6, 9.61], [-0.0, 9.03, 10.64], [-2.09, 7.0, 11.15], [-2.09, 4.38, 11.62], [-0.0, 13.4, 13.14], [2.09, 8.75, 13.14], [0.0, 10.51, 13.14], [-2.09, 4.38, 14.66], [2.09, 7.0, 15.16], [-0.0, 9.06, 15.64], [-0.0, 12.56, 16.7], [2.09, 10.51, 17.18], [2.09, 7.88, 17.68], [-0.0, 9.89, 19.2], [-2.09, 5.25, 19.2], [0.0, 14.01, 19.2], [2.09, 7.88, 20.73], [-2.09, 3.5, 21.23], [-0.0, 12.56, 21.71], [0.0, 9.06, 22.77], [-2.09, 7.0, 23.25], [-2.09, 4.38, 23.75], [0.01, 13.42, 25.24], [2.09, 8.75, 25.29], [-0.0, 10.46, 25.35], [-2.08, 4.3, 26.69], [2.09, 7.07, 27.25], [-0.14, 8.93, 28.02], [-0.22, 12.38, 28.54], [-2.08, 3.53, 29.18], [2.08, 7.95, 29.91], [-2.07, 3.63, 43.27], [0.01, 0.12, 42.72], [0.01, 2.46, 42.73], [2.1, 8.29, 41.77], [-0.73, 3.63, 40.43], [0.76, 10.63, 40.43], [2.1, 8.3, 39.04], [0.01, 2.46, 38.19], [0.01, 0.12, 38.19], [-2.07, 3.62, 37.32], [-0.73, 1.29, 35.94], [0.76, 8.29, 35.94], [-2.07, 3.62, 34.52], [0.02, 0.12, 33.7], [-0.01, 2.46, 33.69], [2.1, 8.32, 32.71], [-0.68, 3.62, 31.33], [0.71, 10.62, 31.34], [2.1, 5.96, 43.27], [0.01, 9.46, 42.72], [0.01, 11.79, 42.73], [2.1, 3.62, 41.77], [3.44, 5.96, 40.43], [0.76, 5.96, 40.43], [2.1, 3.63, 39.04], [0.01, 11.8, 38.19], [0.01, 9.46, 38.19], [2.1, 5.96, 37.32], [-0.74, 10.63, 35.94], [0.76, 3.62, 35.94], [2.1, 5.97, 34.53], [0.04, 9.46, 33.69], [0.04, 11.79, 33.7], [2.1, 3.62, 32.89], [3.42, 5.94, 31.6], [0.78, 5.93, 31.59], [-2.07, 8.29, 43.27], [0.01, 4.79, 42.72], [0.01, 7.12, 42.73], [-2.08, 5.96, 41.77], [-0.73, 8.3, 40.43], [0.76, 1.29, 40.43], [-2.07, 5.96, 39.04], [0.01, 7.13, 38.19], [0.01, 4.79, 38.19], [-2.07, 8.29, 37.32], [-0.73, 5.96, 35.94], [-3.42, 5.96, 35.94], [-2.07, 8.28, 34.53], [-0.02, 4.78, 33.7], [0.01, 7.13, 33.7], [-2.07, 5.93, 32.71], [-0.74, 8.32, 31.54], [0.77, 1.32, 31.54]], "relaxed_positions_A": [[-0.0, 2.83, 7.13], [2.09, 5.46, 7.28], [0.0, 7.02, 7.13], [-2.09, 7.92, 8.6], [-2.09, 10.5, 9.01], [-0.0, 5.59, 9.61], [-0.0, 2.03, 10.64], [2.09, 7.0, 11.15], [2.09, 4.38, 11.62], [0.0, 6.39, 13.14], [-2.09, 8.75, 13.14], [0.0, 3.5, 13.14], [2.09, 4.38, 14.66], [-2.09, 7.0, 15.16], [0.0, 2.06, 15.64], [0.0, 5.56, 16.7], [-2.09, 10.51, 17.18], [-2.09, 7.88, 17.68], [0.0, 2.89, 19.2], [2.09, 5.25, 19.2], [0.0, 7.0, 19.2], [-2.09, 7.88, 20.73], [2.09, 3.5, 21.23], [0.0, 5.56, 21.71], [0.0, 2.06, 22.77], [2.09, 7.0, 23.25], [2.09, 4.38, 23.75], [-0.02, 6.4, 25.25], [-2.08, 8.69, 25.33], [0.01, 3.44, 25.32], [2.09, 4.38, 26.54], [-2.08, 6.87, 27.28], [0.14, 1.92, 28.05], [0.23, 5.41, 28.58], [2.09, 3.58, 30.31], [-2.08, 6.32, 30.0], [-0.0, 9.83, 7.13], [-2.08, 5.46, 7.28], [0.0, 0.02, 7.13], [2.08, 7.92, 8.6], [2.09, 10.5, 9.01], [-0.0, 12.6, 9.61], [-0.0, 9.03, 10.64], [-2.09, 7.0, 11.15], [-2.09, 4.38, 11.62], [0.0, 13.4, 13.14], [2.09, 8.75, 13.14], [0.0, 10.51, 13.14], [-2.09, 4.38, 14.66], [2.09, 7.0, 15.16], [0.0, 9.06, 15.64], [0.0, 12.56, 16.7], [2.09, 10.51, 17.18], [2.09, 7.88, 17.68], [0.0, 9.89, 19.2], [-2.09, 5.25, 19.2], [0.0, 14.01, 19.2], [2.09, 7.88, 20.73], [-2.09, 3.5, 21.23], [0.0, 12.56, 21.71], [0.0, 9.06, 22.77], [-2.09, 7.0, 23.25], [-2.09, 4.38, 23.75], [0.02, 13.4, 25.25], [2.09, 8.73, 25.27], [-0.01, 10.45, 25.32], [-2.08, 4.27, 26.74], [2.09, 7.07, 27.23], [-0.13, 8.92, 28.05], [-0.22, 12.41, 28.58], [-2.08, 3.55, 29.25], [2.09, 7.97, 29.93], [-2.08, 3.64, 43.36], [0.01, 0.13, 42.81], [0.01, 2.47, 42.81], [2.09, 8.31, 41.86], [-0.74, 3.64, 40.52], [0.75, 10.64, 40.52], [2.1, 8.31, 39.12], [0.01, 2.47, 38.28], [0.01, 0.14, 38.28], [-2.08, 3.64, 37.41], [-0.73, 1.31, 36.02], [0.75, 8.31, 36.02], [-2.08, 3.63, 34.54], [0.01, 0.14, 33.76], [-0.01, 2.47, 33.76], [2.1, 8.32, 32.74], [-0.69, 3.63, 31.42], [0.7, 10.63, 31.43], [2.09, 5.97, 43.36], [0.01, 9.47, 42.81], [0.01, 11.81, 42.81], [2.09, 3.64, 41.86], [3.44, 5.97, 40.52], [0.75, 5.97, 40.52], [2.1, 3.64, 39.12], [0.01, 11.81, 38.28], [0.01, 9.47, 38.28], [2.1, 5.97, 37.41], [-0.73, 10.64, 36.02], [0.75, 3.63, 36.02], [2.09, 6.0, 34.59], [0.02, 9.47, 33.76], [0.03, 11.81, 33.77], [2.1, 3.63, 32.92], [3.42, 5.94, 31.65], [0.77, 5.94, 31.65], [-2.08, 8.31, 43.36], [0.01, 4.8, 42.81], [0.01, 7.14, 42.81], [-2.08, 5.97, 41.86], [-0.74, 8.31, 40.52], [0.75, 1.3, 40.52], [-2.08, 5.97, 39.12], [0.01, 7.14, 38.28], [0.01, 4.8, 38.28], [-2.08, 8.31, 37.41], [-0.73, 5.97, 36.02], [-3.43, 5.97, 36.02], [-2.08, 8.28, 34.58], [-0.02, 4.8, 33.77], [0.01, 7.14, 33.76], [-2.08, 5.96, 32.74], [-0.76, 8.36, 31.58], [0.77, 1.35, 31.58]], "largest_force_eV_per_A": 0.032}, "notes_on_the_results": {"warnings": ["The Fermi level has reached r²SCAN's own conduction band, whose carriers hold it back, so the barriers are less sure. The edges are read just behind the relaxed atoms.", "A negative barrier's size isn't reliable, since the edges were corrected after the charge had settled, and the k-mesh misses the band's extremum. It means that there is little or no barrier, and that the other is about the gap.", "The joined cell has rearranged, moving an atom of Ag in CaAgP by 1.6 Å, and another search could end elsewhere."]}, "run_times": ["structure search with the learned potential PET-MAD and D3 (126 atoms): 313 s on 16 vCPUs (AMD EPYC).", "r²SCAN+rVV10 potentials and edges of a bulk crystal in our DFT code (9 atoms): 7 s on 16 vCPUs (AMD EPYC).", "HSE06 band edges of a bulk crystal in our DFT code (9 atoms): 9 s on 16 vCPUs (AMD EPYC).", "r²SCAN+rVV10 relaxation of a slab in our DFT code, 7 runs (54 to 126 atoms): 42 to 639 s each on 16 vCPUs (AMD EPYC, Intel Xeon).", "r²SCAN+rVV10 single point of a slab in our DFT code, 3 runs (126 atoms): 656 to 784 s each on 60 vCPUs (Intel Xeon).", "r²SCAN+rVV10 single point of a slab in our DFT code, 4 runs (54 to 72 atoms): 49 to 259 s each on 16 vCPUs (AMD EPYC, Intel Xeon)."]}